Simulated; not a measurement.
{"property": "nucleation of a metal on a surface: a small cluster, flat against heaped", "metal": "Mg", "atoms": 2, "substrate": "α-cristobalite SiO₂(101) with 4.9 F per nm²", "series": ["Mg clusters on α-cristobalite SiO₂(101) with 4.9 F per nm², by the number of atoms", "Clusters of 2 atoms on α-cristobalite SiO₂(101) with 4.9 F per nm², by the metal", "Clusters of 2 Mg atoms, by the substrate"], "slab": "The slab was cut from the bulk crystal, with two sheets of tetrahedra. Its lowest layers are held at the bulk's places, and their cut bonds are capped with H. Its top was annealed with the learned potential PET-MAD-S 1.6, and r²SCAN+rVV10 then chose among several forms. Its cell has 104 atoms.", "method": "Plane-wave PAW DFT, with a dipole correction, a 2×2 k-mesh and 0.03 eV of Gaussian smearing, from which the energies are extrapolated to none. r²SCAN+rVV10 (cutoff 570 eV) chose the structures. PBEsol (510 eV) and rev-vdW-DF2 (510 eV) relaxed those again wherever they give a value, with no wider search. All are on r²SCAN+rVV10's lattice. HSE06+D3(BJ) (510 eV) gives single points on r²SCAN+rVV10's structures. In the DFT code each final energy had a search for lower electronic states with collinear spins, which doesn't try every magnetic order. There is no spin–orbit, zero-point or thermal term, and no vibrations were calculated. The free atom is in each method's lowest state, which needn't be the real atom's.", "search": "The learned potentials PET-MAD-S v1.6.0 and PET-OMat-S v1.0.0 (with D3) and a third one relaxed 350 random, grown and altered starts, and any that split or came within 4.3 Å of its periodic image was dropped. r²SCAN+rVV10 at 450 eV on a 1×1 k-mesh shifted off Γ began to relax 15 of their low structures, and went on with 10, of which 2 had the full settings. A potential also chose some of the relaxations' steps, but every structure here ends on DFT's own forces (at most 0.06 eV/Å, or 0.08 in the other relaxed methods).", "definitions": "A cluster is heaped if an atom sits on top of others, or stands over 1.2 Å above one and clearly further from the slab, so an upright one counts. Any other is called flat, and can be tilted, puckered or even three-dimensional. Either may be a saddle. One under which a bond of the slab has parted counts apart, as reacted. Reactions, alloying and defects weren't searched for. But for their difference, the energies are of the lower of flat and heaped, and a positive binding is a gain.", "known_errors": "This method missed our own marks against measurements. In r²SCAN+rVV10, dimers' binding on metals had a median error of 47% (0.09 eV; always guessing the measured median gives 34%), too strong in 6 of 14, with the right sign in 10 of 11 changes over 0.1 eV. Lone atoms' binding, nearly all on metals, had a median error of 26% (0.53 eV; always guessing the measured median gives 15%), too strong in 21 of 26, with the right sign in 48 of 62 changes over 0.1 eV. Whether the flat cluster of six is the lower gave the observed wetting in 50 of 59 pairs, and wrongly said 'wets' in 9 and 'does not wet' in 0, while guessing that metals alone are wetted gets 50. No nitride, silica or passivated face was among these. A search of twice the effort from another seed, on 25 random pairs of this sort, ended over 0.1 eV lower for 8 of 129 structures and as much higher for 1 (by at most 1.2 eV, or 11% of that one's binding against free atoms). It found 6 forms that the first hadn't, and missed 3. With a denser mesh (and a metal one layer thicker) or a wider sheet, the binding per atom of 12 clusters of four against free atoms moved by at most 0.09 eV (2%). Heaped less flat moved by at most 0.11 eV (10% of its mean size), but for one case whose new search missed the lowest heap, by 2.0 eV.", "energies_eV": {"binding per atom, against lone adatoms": {"r²SCAN+rVV10": 0.06, "PBEsol": 0.08, "rev-vdW-DF2": 0.02, "HSE06+D3(BJ)": 0.06}, "binding of the last atom, against a lone adatom": {"r²SCAN+rVV10": 0.12, "PBEsol": 0.15, "rev-vdW-DF2": 0.04, "HSE06+D3(BJ)": 0.12}, "energy per atom over the bulk metal": {"r²SCAN+rVV10": 1.63, "PBEsol": 1.59, "rev-vdW-DF2": 1.22}, "binding per atom, against free atoms": {"r²SCAN+rVV10": 0.19, "PBEsol": 0.13, "rev-vdW-DF2": 0.16, "HSE06+D3(BJ)": 0.33}}, "agreement_on_the_sign": {"binding per atom, against lone adatoms": "too close to tell, as a value is within 0.04 eV of zero"}, "forms_not_found": {"heaped": "Of the heaped structures that r²SCAN+rVV10 followed, 7 became flat."}, "structures_in_r²SCAN+rVV10": {"surface_cell_ang": [[12.86, 0.0], [-2.05, 12.69]], "flat": {"shape": "a line", "raised_atoms": 0, "distances_between_neighbours_ang": [3.47], "each_atom's_nearest_in_the_slab_ang": ["F 3.74", "F 3.77"], "heights_over_the_clean_slab's_highest_atom_but_H_ang": [1.81, 2.0], "largest_move_of_a_slab_atom_but_H_ang": 0.02, "bader_charge_e": 0.13, "atoms'_Hirshfeld_moments_muB": [0.0, 0.0], "moment_of_the_cell_muB": 0.0, "highest_filled_and_lowest_empty_level_on_the_mesh_from_the_vacuum_eV": [-4.29, -2.34], "binding_within_the_cluster_lifted_off_and_frozen_eV": 0.14, "binding_of_that_frozen_cluster_to_the_slab_eV": 0.24, "distance_to_its_periodic_image_ang": 10.2, "atoms_from_its_middle_ang": ["Mg 1.22 -1.23 -0.10", "Mg -1.22 1.23 0.10"], "nearest_slab_atoms_ang": ["F 3.44 0.74 -2.37", "F -0.29 3.92 -2.37", "O -0.57 -0.34 -3.32", "F -2.09 -1.87 -1.91"]}}, "states_in_HSE06+D3(BJ)": {"flat": {"moment_of_the_cell_muB": 0.0, "highest_filled_and_lowest_empty_level_on_the_mesh_from_the_vacuum_eV": [-4.48, -2.12]}, "clean slab": {"band_edges_from_the_vacuum_on_a_2x2_mesh_through_Gamma_eV": [-10.29, -2.06]}}, "lone_adatom": {"binding_against_the_free_atom_eV": {"r²SCAN+rVV10": 0.13, "PBEsol": 0.05, "rev-vdW-DF2": 0.13, "HSE06+D3(BJ)": 0.26}, "in_r²SCAN+rVV10": {"each_atom's_nearest_in_the_slab_ang": ["F 3.79"], "heights_over_the_clean_slab's_highest_atom_but_H_ang": [1.8], "largest_move_of_a_slab_atom_but_H_ang": 0.03, "bader_charge_e": 0.08, "atoms'_Hirshfeld_moments_muB": [0.0], "moment_of_the_cell_muB": 0.0, "highest_filled_and_lowest_empty_level_on_the_mesh_from_the_vacuum_eV": [-4.94, -2.24]}}, "free_atom's_unpaired_electrons": {"r²SCAN+rVV10": 0.0, "PBEsol": 0.0, "rev-vdW-DF2": 0.0, "HSE06+D3(BJ)": 0.0}, "bulk_metal_cohesive_energy_eV": {"r²SCAN+rVV10": 1.82, "PBEsol": 1.72, "rev-vdW-DF2": 1.37}, "clean_slab_in_r²SCAN+rVV10": {"band_edges_from_the_vacuum_on_a_2x2_mesh_through_Gamma_eV": [-9.39, -2.32]}, "run_times": ["relaxations with a learned potential, and not DFT, 5 runs (105 to 106 atoms): 1 to 16 s each on one shared H100.", "search for a cluster's structures on the learned potential PET-MAD-S v1.6.0, 2 runs (105 to 106 atoms): 353 to 862 s each on 8 vCPUs (AMD EPYC).", "search for a cluster's structures on the learned potential PET-OMat-S v1.0.0, 2 runs (105 to 106 atoms): 356 to 856 s each on 8 vCPUs (AMD EPYC).", "r²SCAN+rVV10 points of a first look at a cluster, in the DFT code, 6 runs (105 to 106 atoms): 52 to 385 s each on 8 vCPUs (AMD EPYC, AMD EPYC 9755, Intel Xeon).", "r²SCAN+rVV10 points of a first look at a cluster (first steps chosen on PET-MAD-S v1.6.0, corrected to them), in the DFT code, 8 runs (105 to 106 atoms): 68 to 204 s each on 8 vCPUs (AMD EPYC, AMD EPYC 9755, Intel Xeon).", "r²SCAN+rVV10 points of a first look at a cluster (first steps chosen on PET-OMat-S v1.0.0, corrected to them), in the DFT code, 9 runs (105 to 106 atoms): 66 to 1,363 s each on 8 vCPUs (AMD EPYC, AMD EPYC 9755, Intel Xeon).", "r²SCAN+rVV10 points that relax a cluster, in the DFT code, 5 runs (105 to 106 atoms): 23 to 172 s each on 8 vCPUs (AMD EPYC, Intel Xeon).", "r²SCAN+rVV10 points that relax a cluster (first steps chosen on PET-OMat-S v1.0.0, corrected to them), in the DFT code, 5 runs (105 to 106 atoms): 164 to 1,590 s each on 8 vCPUs (AMD EPYC, Intel Xeon).", "r²SCAN+rVV10 points that relax a cluster (first steps chosen on PET-MAD-S v1.6.0, corrected to them), in the DFT code, 4 runs (105 to 106 atoms): 98 to 774 s each on 8 vCPUs (AMD EPYC, Intel Xeon).", "r²SCAN+rVV10 points that relax a cluster, with the search for lower states, in the DFT code, 4 runs (105 to 106 atoms): 171 to 299 s each on 16 vCPUs (AMD EPYC, Intel Xeon).", "PBEsol points that relax a cluster, with the search for lower states, in the DFT code, 2 runs (105 to 106 atoms): 68 to 76 s each on 16 vCPUs (AMD EPYC).", "rev-vdW-DF2 points that relax a cluster, with the search for lower states, in the DFT code, 2 runs (105 to 106 atoms): 91 to 369 s each on 16 vCPUs (AMD EPYC, Intel Xeon).", "HSE06+D3(BJ) single point of a cluster on its slab, with the search for lower states, in the DFT code, 2 runs (105 to 106 atoms): 820 to 847 s each on 32 vCPUs (AMD EPYC).", "r²SCAN+rVV10 single points of a cluster lifted off its slab, with the search for lower states, in the DFT code (2 atoms): 63 s on 8 vCPUs (AMD EPYC).", "r²SCAN+rVV10 relaxation of a clean slab (104 atoms): 128 s on 16 vCPUs (AMD EPYC).", "test of whether clusters break a slab's bonds, on the learned potential PET-MAD-S v1.6.0 (108 atoms): 140 s on 4 vCPUs (Intel Xeon).", "test of whether clusters break a slab's bonds, on the learned potential PET-OMat-S v1.0.0 (108 atoms): 158 s on 4 vCPUs (Intel Xeon).", "drawing of a cluster's random starts, 14 runs (105 to 110 atoms): 3 to 5 s each on 4 vCPUs (AMD EPYC, Intel Xeon).", "PBEsol relaxation of a clean slab, 2 runs (104 atoms): 28 to 77 s each on 16 vCPUs (AMD EPYC).", "rev-vdW-DF2 relaxation of a clean slab, 2 runs (104 atoms): 52 to 108 s each on 16 vCPUs (AMD EPYC).", "r²SCAN+rVV10 single point of a clean slab, with the search for lower states, in the DFT code (104 atoms): 101 s on 16 vCPUs (AMD EPYC).", "r²SCAN+rVV10 states of a free atom in the DFT code (1 atoms): 65 s on 8 vCPUs (AMD EPYC).", "r²SCAN+rVV10 relaxation of a bulk metal in the DFT code (2 atoms): 13 s on 8 vCPUs (AMD EPYC).", "r²SCAN+rVV10 single point of a clean slab, for its band edges, in the DFT code (104 atoms): 9 s on one H200.", "PBEsol single point of a clean slab, with the search for lower states, in the DFT code (104 atoms): 59 s on 16 vCPUs (AMD EPYC).", "PBEsol states of a free atom in the DFT code (1 atoms): 8 s on 8 vCPUs (AMD EPYC).", "PBEsol relaxation of a bulk metal in the DFT code (2 atoms): 9 s on 8 vCPUs (AMD EPYC).", "rev-vdW-DF2 single point of a clean slab, with the search for lower states, in the DFT code (104 atoms): 75 s on 16 vCPUs (AMD EPYC).", "rev-vdW-DF2 states of a free atom in the DFT code (1 atoms): 17 s on 8 vCPUs (AMD EPYC).", "rev-vdW-DF2 relaxation of a bulk metal in the DFT code (2 atoms): 11 s on 8 vCPUs (AMD EPYC).", "HSE06+D3(BJ) single point of a clean slab, with the search for lower states, in the DFT code (104 atoms): 43 s on one H200.", "HSE06+D3(BJ) states of a free atom in the DFT code (1 atoms): 50 s on 8 vCPUs (AMD EPYC 9755).", "HSE06+D3(BJ) single point of a clean slab, for its band edges, in the DFT code (104 atoms): 10 s on one H100."]}